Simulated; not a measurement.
{"material": "Pmn2₁ Cu₂MgSiS₄(110) on R-3m La₂GeI₂(0001)", "family": "junctions of semiconductors and insulators", "design": {"substrate": "La2GeI2", "film": "Cu2MgSiS4", "fit": 1}, "method": "One abrupt interface between two stoichiometric slabs in vacuum, at 0 K, with the film strained to the substrate. Indices are on the axes of each space group's standard setting. Each crystal was relaxed beforehand in r²SCAN+rVV10 in VASP. The learned potential PET-MAD ranked its faces and endings, and with D3 chose the arrangement, and but for magnetic metals and some other magnets set the film's thinning and inner displacements and each slab's far face, which DFT holds as they are. r²SCAN+rVV10 in our DFT code (PAW, 480 eV, dipole correction) relaxed up to 6 Å on each side of the interface, and the same atoms of each slab alone, for up to three pairs of endings. The values are those of the pair with the highest work of separation less the cost of its two cuts, which is the potential's less what the bare slabs gain in DFT. Band edges are those of the unstrained bulk crystals in HSE06, plus any spin–orbit shift from r²SCAN in VASP, lined up by the atoms' potentials in each slab's middle, and followed to the interface along any field there.", "check_against_measurements": {"summary": "The valence offsets were compared with published measurements on 103 pairs, whatever face was measured, and the conduction offsets on 40, many of them derived from measured gaps. They were 0.91 and 0.93 eV off (root mean square). Half of the valence offsets were within 0.38 eV, but 19 missed by over 1 eV, and the worst by 3.9 eV. Sorted afterwards, those with a face that is said to be made neutral by a partly filled plane, or with a warning of a field, did no better than predicting no change, and those with a gap of over 6 eV were about 1.2 eV off. The work and the dipole are unchecked. About a fifth of the library was added after this comparison: most of its magnets, ordered alloys and semimetals, every crystal of over 24 atoms, and those with Pr, Nd or a noble gas.", "properties": {"valence offset": {"bar": "missed, with a mean error in a change of 0.92 eV, against a bar of 0.35 and 1.76 for predicting no change", "least_change_taken_as_resolved": "0.95 eV"}, "conduction offset": {"bar": "missed, with a mean error in a change of 0.70 eV, against a bar of 0.35 and 1.42 for predicting no change", "least_change_taken_as_resolved": "0.95 eV"}}}, "known_limit": "Our DFT code often warns that a k-mesh, which is shifted off Γ, lacks the crystal's symmetry. For 107 bulk crystals with that warning, the HSE06 gaps were within 0.1 eV of VASP's. Its effect on the slabs is untested.", "warnings": ["Nothing tests how far the two crystals would react in time, or whether this interface could be grown. Other faces, endings or oxygen contents can give very different values."], "substrate": {"formula": "La2GeI2", "space_group": "R-3m", "lattice_lengths_A": [4.477, 4.477, 32.445], "face": "(0001)", "cells_in_the_ending": 1, "outer_planes_before_relaxing": "I, La at 2.1 Å", "on_the_relaxed_bare_face": "each element's outermost atom lies at a depth of 0.0 Å for I, 2.1 Å for La and 3.8 Å for Ge", "hse06_gap_eV": 0.64, "r2scan_rvv10_gap_without_spin_orbit_coupling_eV": 0.61, "spin_orbit_coupling_included": true, "bare_ionisation_energy_eV": 5.1, "bare_electron_affinity_eV": 4.47}, "film": {"formula": "Cu2MgSiS4", "space_group": "Pmn2_1", "lattice_lengths_A": [7.507, 6.385, 6.154], "face": "(110)", "cells_in_the_ending": 1, "outer_planes_before_relaxing": "MgS, CuS at 0.4 Å, CuS at 1.2 Å, SiS at 1.7 Å", "on_the_relaxed_bare_face": "each element's outermost atom lies at a depth of 0.0 Å for S, 0.7 Å for Mg, 0.9 Å for Cu and 1.6 Å for Si", "note": "The lattice lengths are the unstrained crystal's, and the bare levels the strained film's.", "hse06_gap_eV": 3.11, "r2scan_rvv10_gap_without_spin_orbit_coupling_eV": 2.24, "spin_orbit_coupling_included": true, "bare_ionisation_energy_eV": 5.84, "bare_electron_affinity_eV": 2.73}, "fit": "2 cells of Cu₂MgSiS₄(110) on 7 of La₂GeI₂(0001), with [1-11] along [41-50], in 121.5 Å² and 233 atoms; the film is strained by +4.1% and −3.8% in the plane and −0.5% along its normal", "values": {"valence_offset_eV": -0.16, "conduction_offset_eV": 2.31, "work_of_separation_J_per_m2": 0.21, "shortest_distance_across_A": 3.11, "interface_dipole_eV": 0.58, "alignment": "straddling (type I), with the lower conduction edge in La₂GeI₂ and the higher valence edge in La₂GeI₂"}, "standard_errors": {}, "definitions": {"valence_offset_eV": "The film's valence edge less the substrate's.", "conduction_offset_eV": "The film's conduction edge less the substrate's.", "work_of_separation_J_per_m2": "The energy to part the interface into two relaxed slabs, with the film still strained.", "shortest_distance_across_A": "The shortest distance between an atom of the substrate and one of the film.", "interface_dipole_eV": "How far joining raises the film's levels against the substrate's, from where a common vacuum level puts them."}, "search": ["the learned potential PET-MAD, with D3's dispersion, relaxed 32 placings, and has a work of separation of 0.23 J/m² for this one", "La₂GeI₂ ends, before relaxing and in one cell of its face, in I, La at 2.1 Å", "Cu₂MgSiS₄ ends, before relaxing and in one cell of its face, in MgS, CuS at 0.4 Å, CuS at 1.2 Å, SiS at 1.7 Å"], "other_endings": [], "bonding": "shortest distance across 3.11 Å (Mg–I, the film's atom first); contacts within 1.17 times their covalent radii and 0.7 Å of both atoms' shortest: Mg–I 1.6 per nm² at 3.11–3.21 Å", "structure": {"cell_A": [[-2.239, 11.632, 0.0], [-8.954, -7.755, 0.0], [0.0, 0.0, 64.0]], "symbols": "I La Ge La I I La Ge La I I La Ge La I I La Ge La I I La Ge La I I La Ge La I I La Ge La I I La Ge La I I La Ge La I I La Ge La I I La Ge La I I La Ge La I I La Ge La I I La Ge La I I La Ge La I I La Ge La I I La Ge La I I La Ge La I I La Ge La I I La Ge La I I La Ge La I Mg S Cu S Cu S Si S S Si S Cu S Cu S Mg Mg S Cu S Cu S Si S S Si S Cu S Cu S Mg Mg S Cu S Cu S Si S S Si S Cu S Cu S Mg Mg S Cu S Cu S Si S S Si S Cu S Cu S Mg Mg S Cu S Cu S Si S S Si S Cu S Cu S Mg Mg S Cu S Cu S Si S S Si S Cu S Cu S Mg Mg S Cu S Cu S Si S S Si S Cu S Cu S Mg Mg S Cu S Cu S Si S S Si S Cu S Cu S Mg", "substrate_atoms": 105, "positions_from_the_learned_potential_A": [[-4.48, 0.01, 6.89], [-4.48, -2.58, 8.96], [-6.72, -1.29, 10.63], [-4.48, -0.0, 12.32], [-4.48, -2.58, 14.39], [-6.72, -1.29, 17.73], [-6.72, -3.88, 19.79], [-4.48, -2.58, 21.46], [-6.72, -1.29, 23.14], [-6.72, -3.88, 25.2], [-4.48, -2.58, 28.54], [-6.72, -1.29, 30.6], [-6.73, -3.89, 32.28], [-4.51, -2.61, 33.95], [-6.74, -1.34, 36.05], [-6.72, 3.88, 6.89], [-6.72, 1.29, 8.96], [-8.96, 2.59, 10.63], [-6.72, 3.88, 12.32], [-6.72, 1.29, 14.39], [-8.95, 2.58, 17.73], [-8.95, 0.0, 19.79], [-6.72, 1.29, 21.46], [-8.95, 2.58, 23.14], [-8.95, 0.0, 25.2], [-6.72, 1.29, 28.54], [-8.95, 2.58, 30.6], [-8.96, 0.0, 32.3], [-6.67, 1.27, 33.95], [-8.84, 2.51, 36.1], [-2.24, 3.88, 6.89], [-2.24, 1.29, 8.96], [-4.48, 2.59, 10.63], [-2.24, 3.88, 12.32], [-2.24, 1.29, 14.39], [-4.48, 2.58, 17.73], [-4.48, 0.0, 19.79], [-2.24, 1.29, 21.46], [-4.48, 2.58, 23.14], [-4.48, 0.0, 25.2], [-2.24, 1.29, 28.54], [-4.48, 2.58, 30.6], [-4.48, -0.01, 32.27], [-2.22, 1.33, 33.92], [-4.41, 2.63, 35.95], [-4.48, 7.76, 6.89], [-4.48, 5.17, 8.96], [-6.72, 6.47, 10.63], [-4.48, 7.75, 12.32], [-4.48, 5.17, 14.39], [-6.72, 6.46, 17.73], [-6.72, 3.88, 19.79], [-4.48, 5.17, 21.46], [-6.72, 6.46, 23.14], [-6.72, 3.88, 25.2], [-4.48, 5.17, 28.54], [-6.72, 6.46, 30.6], [-6.73, 3.87, 32.28], [-4.49, 5.18, 33.95], [-6.73, 6.44, 36.07], [-6.72, -3.87, 6.89], [-8.96, 5.17, 8.96], [-8.96, -5.17, 10.63], [-6.72, -3.88, 12.32], [-8.95, 5.17, 14.39], [-8.95, -5.17, 17.73], [-11.19, 3.88, 19.79], [-8.95, 5.17, 21.46], [-8.95, -5.17, 23.14], [-11.19, 3.88, 25.2], [-8.95, 5.17, 28.54], [-8.95, -5.17, 30.6], [-11.18, 3.86, 32.3], [-8.95, 5.19, 33.97], [-8.97, -5.19, 36.04], [-8.96, 0.01, 6.89], [-8.96, -2.58, 8.96], [-2.24, 6.47, 10.63], [-8.95, -0.0, 12.32], [-8.95, -2.58, 14.39], [-2.24, 6.46, 17.73], [-2.24, 3.88, 19.79], [-8.95, -2.58, 21.46], [-2.24, 6.46, 23.14], [-2.24, 3.88, 25.2], [-8.95, -2.58, 28.54], [-2.24, 6.46, 30.6], [-2.24, 3.89, 32.25], [-8.97, -2.59, 33.97], [-2.3, 6.46, 36.01], [-8.96, -7.75, 6.89], [-2.24, 9.05, 8.96], [-2.24, -1.29, 10.63], [-0.0, -0.0, 12.32], [-2.24, 9.05, 14.39], [-2.24, -1.29, 17.73], [-4.48, 7.75, 19.79], [-2.24, 9.05, 21.46], [-2.24, -1.29, 23.14], [-4.48, 7.75, 25.2], [-2.24, 9.05, 28.54], [-2.24, -1.29, 30.6], [-4.48, 7.77, 32.29], [-2.23, 9.03, 33.95], [-2.31, -1.23, 35.99], [-4.57, 1.87, 56.36], [-8.23, 2.63, 57.11], [-7.01, 4.25, 56.19], [-4.8, 4.24, 56.69], [-5.8, -1.86, 55.35], [-3.81, -2.41, 56.08], [-8.19, 1.16, 55.56], [-6.21, 0.35, 55.48], [-7.49, 5.95, 54.83], [-3.94, 4.61, 54.78], [-4.05, 6.7, 54.39], [-6.11, 7.77, 54.34], [-8.6, 2.09, 53.63], [-10.66, 3.09, 53.64], [-4.95, 3.42, 53.26], [-7.3, 4.15, 53.15], [-3.03, 7.38, 52.25], [-4.13, -3.2, 52.17], [-8.4, 0.59, 51.87], [-6.19, 0.11, 51.87], [-7.49, -5.78, 51.18], [-7.56, 5.25, 50.96], [-6.24, 6.91, 50.65], [-4.27, 6.13, 50.6], [-8.88, 1.85, 50.02], [-5.32, 0.52, 49.96], [-5.33, 2.64, 49.66], [-7.41, 3.5, 49.43], [-6.67, 7.77, 48.74], [-6.48, -2.89, 48.75], [-2.99, 9.09, 48.44], [-3.08, -1.82, 48.33], [-4.45, 3.3, 47.45], [-7.77, 4.35, 47.33], [-6.46, 6.22, 47.03], [-4.25, 5.73, 47.03], [-2.18, 9.54, 46.34], [-8.97, 1.18, 46.12], [-7.65, 2.84, 45.81], [-5.68, 2.06, 45.76], [-6.94, 7.47, 45.18], [-3.38, 6.14, 45.12], [-3.38, 8.26, 44.82], [-3.22, -2.51, 44.59], [-8.08, 3.7, 43.9], [-10.13, 4.68, 43.91], [-4.4, 5.01, 43.61], [-6.73, 5.72, 43.53], [-2.52, 8.95, 42.6], [-3.58, -1.62, 42.51], [-7.86, 2.15, 42.16], [-5.62, 1.69, 42.19], [-7.13, -4.32, 41.47], [-7.11, 6.86, 41.39], [-5.74, 8.47, 41.0], [-3.78, 7.64, 40.95], [-8.29, 3.46, 40.34], [-4.8, 2.13, 40.24], [-4.7, 4.17, 39.71], [-6.62, 4.98, 40.38], [-3.98, -2.43, 39.08], [-5.72, -1.11, 39.51], [-5.81, 0.98, 38.77], [-8.17, 1.56, 38.86], [-10.17, 3.81, 56.36], [-2.63, 0.69, 57.11], [-1.41, 2.31, 56.19], [-8.16, -5.45, 56.69], [-2.44, 7.83, 55.35], [-9.41, -0.47, 56.08], [-2.6, -0.78, 55.56], [-2.85, 10.05, 55.48], [-1.9, 4.01, 54.83], [-7.3, -5.09, 54.78], [-7.41, -3.0, 54.39], [-9.46, -1.92, 54.34], [-3.01, 0.15, 53.63], [-5.06, 1.15, 53.64], [-8.31, -6.27, 53.26], [-1.71, 2.21, 53.15], [-6.39, -2.31, 52.25], [-9.72, -1.26, 52.17], [-2.81, -1.35, 51.87], [-2.84, 9.8, 51.87], [-4.13, 3.91, 51.18], [-1.96, 3.31, 50.96], [-9.6, -2.78, 50.65], [-7.63, -3.56, 50.6], [-3.29, -0.09, 50.02], [-1.97, 10.21, 49.96], [-8.69, -7.06, 49.66], [-1.81, 1.56, 49.43], [-10.03, -1.92, 48.74], [-3.12, 6.81, 48.75], [-6.34, -0.6, 48.44], [-8.68, 0.12, 48.33], [-7.81, -6.39, 47.45], [-2.18, 2.41, 47.33], [-0.86, 4.28, 47.03], [-7.6, -3.96, 47.03], [-5.54, -0.16, 46.34], [-3.37, -0.76, 46.12], [-2.06, 0.91, 45.81], [-0.08, 0.12, 45.76], [-1.34, 5.53, 45.18], [-6.73, -3.55, 45.12], [-6.74, -1.43, 44.82], [-8.82, -0.57, 44.59], [-2.49, 1.76, 43.9], [-4.53, 2.74, 43.91], [-7.78, -4.68, 43.62], [-1.15, 3.8, 43.5], [-5.89, -0.74, 42.59], [-9.18, 0.3, 42.51], [-2.28, 0.24, 42.12], [-2.29, 11.38, 42.21], [-3.81, 5.35, 41.42], [-1.52, 4.93, 41.34], [-9.08, -1.22, 40.97], [-7.14, -2.07, 40.94], [-2.74, 1.48, 40.24], [-10.35, 4.1, 40.3], [-8.06, -5.5, 39.78], [-1.08, 3.0, 40.37], [-9.54, -0.43, 39.06], [-2.34, 8.63, 39.57], [-2.34, 10.71, 38.78], [-2.48, -0.55, 38.93]], "relaxed_positions_A": [[-4.48, 0.01, 6.89], [-4.48, -2.58, 8.96], [-6.72, -1.29, 10.63], [-4.48, 0.0, 12.32], [-4.48, -2.58, 14.39], [-6.72, -1.29, 17.73], [-6.72, -3.88, 19.79], [-4.48, -2.58, 21.46], [-6.72, -1.29, 23.14], [-6.72, -3.88, 25.2], [-4.48, -2.58, 28.54], [-6.72, -1.29, 30.6], [-6.73, -3.89, 32.29], [-4.51, -2.61, 33.95], [-6.73, -1.33, 36.02], [-6.72, 3.88, 6.89], [-6.72, 1.29, 8.96], [-8.96, 2.59, 10.63], [-6.72, 3.88, 12.32], [-6.72, 1.29, 14.39], [-8.95, 2.58, 17.73], [-8.95, 0.0, 19.79], [-6.72, 1.29, 21.46], [-8.95, 2.58, 23.14], [-8.95, 0.0, 25.2], [-6.72, 1.29, 28.54], [-8.95, 2.58, 30.6], [-8.95, -0.0, 32.29], [-6.67, 1.27, 33.95], [-8.85, 2.52, 36.09], [-2.24, 3.88, 6.89], [-2.24, 1.29, 8.96], [-4.48, 2.59, 10.63], [-2.24, 3.88, 12.32], [-2.24, 1.29, 14.39], [-4.48, 2.58, 17.73], [-4.48, 0.0, 19.79], [-2.24, 1.29, 21.46], [-4.48, 2.58, 23.14], [-4.48, 0.0, 25.2], [-2.24, 1.29, 28.54], [-4.48, 2.58, 30.6], [-4.47, -0.01, 32.27], [-2.22, 1.32, 33.92], [-4.41, 2.64, 35.93], [-4.48, 7.76, 6.89], [-4.48, 5.17, 8.96], [-6.72, 6.47, 10.63], [-4.48, 7.75, 12.32], [-4.48, 5.17, 14.39], [-6.72, 6.46, 17.73], [-6.72, 3.88, 19.79], [-4.48, 5.17, 21.46], [-6.72, 6.46, 23.14], [-6.72, 3.88, 25.2], [-4.48, 5.17, 28.54], [-6.72, 6.46, 30.6], [-6.73, 3.87, 32.28], [-4.5, 5.19, 33.95], [-6.73, 6.45, 36.05], [-6.72, -3.87, 6.89], [-8.96, 5.17, 8.96], [-8.96, -5.17, 10.63], [-6.72, -3.88, 12.32], [-8.95, 5.17, 14.39], [-8.95, -5.17, 17.73], [-11.19, 3.88, 19.79], [-8.95, 5.17, 21.46], [-8.95, -5.17, 23.14], [-11.19, 3.88, 25.2], [-8.95, 5.17, 28.54], [-8.95, -5.17, 30.6], [-11.18, 3.87, 32.29], [-8.95, 5.18, 33.98], [-8.97, -5.19, 36.02], [-8.96, 0.01, 6.89], [-8.96, -2.58, 8.96], [-2.24, 6.47, 10.63], [-8.95, 0.0, 12.32], [-8.95, -2.58, 14.39], [-2.24, 6.46, 17.73], [-2.24, 3.88, 19.79], [-8.95, -2.58, 21.46], [-2.24, 6.46, 23.14], [-2.24, 3.88, 25.2], [-8.95, -2.58, 28.54], [-2.24, 6.46, 30.6], [-2.24, 3.89, 32.26], [-8.98, -2.59, 33.98], [-2.29, 6.47, 35.99], [-8.96, -7.75, 6.89], [-2.24, 9.05, 8.96], [-2.24, -1.29, 10.63], [0.0, 0.0, 12.32], [-2.24, 9.05, 14.39], [-2.24, -1.29, 17.73], [-4.48, 7.75, 19.79], [-2.24, 9.05, 21.46], [-2.24, -1.29, 23.14], [-4.48, 7.75, 25.2], [-2.24, 9.05, 28.54], [-2.24, -1.29, 30.6], [-4.48, 7.77, 32.28], [-2.23, 9.03, 33.95], [-2.3, -1.25, 35.96], [-4.58, 1.88, 56.38], [-8.24, 2.64, 57.13], [-7.02, 4.25, 56.21], [-4.81, 4.25, 56.71], [-5.81, -1.86, 55.37], [-3.83, -2.41, 56.1], [-8.21, 1.16, 55.58], [-6.22, 0.36, 55.5], [-7.51, 5.95, 54.85], [-3.96, 4.61, 54.81], [-4.06, 6.7, 54.41], [-6.12, 7.78, 54.36], [-8.62, 2.09, 53.66], [-10.67, 3.09, 53.66], [-4.96, 3.43, 53.29], [-7.32, 4.16, 53.17], [-3.05, 7.38, 52.27], [-4.14, -3.2, 52.19], [-8.42, 0.6, 51.89], [-6.21, 0.11, 51.89], [-7.5, -5.78, 51.2], [-7.57, 5.25, 50.98], [-6.26, 6.92, 50.67], [-4.28, 6.13, 50.62], [-8.9, 1.85, 50.04], [-5.34, 0.52, 49.99], [-5.34, 2.64, 49.68], [-7.42, 3.5, 49.46], [-6.69, 7.77, 48.76], [-6.49, -2.88, 48.77], [-3.0, 9.1, 48.46], [-3.1, -1.82, 48.35], [-4.46, 3.3, 47.47], [-7.79, 4.35, 47.36], [-6.47, 6.22, 47.05], [-4.26, 5.74, 47.05], [-2.2, 9.54, 46.36], [-8.98, 1.18, 46.14], [-7.67, 2.85, 45.83], [-5.69, 2.06, 45.78], [-6.95, 7.48, 45.2], [-3.39, 6.14, 45.14], [-3.4, 8.27, 44.84], [-3.24, -2.5, 44.61], [-8.1, 3.71, 43.92], [-10.14, 4.68, 43.93], [-4.41, 5.03, 43.62], [-6.74, 5.73, 43.55], [-2.53, 8.94, 42.63], [-3.58, -1.64, 42.51], [-7.86, 2.16, 42.18], [-5.64, 1.69, 42.2], [-7.09, -4.3, 41.49], [-7.1, 6.85, 41.39], [-5.74, 8.45, 41.0], [-3.77, 7.65, 40.93], [-8.31, 3.46, 40.35], [-4.81, 2.15, 40.26], [-4.7, 4.18, 39.74], [-6.65, 4.94, 40.38], [-3.99, -2.43, 39.07], [-5.73, -1.1, 39.51], [-5.8, 1.0, 38.76], [-8.15, 1.53, 38.94], [-10.18, 3.82, 56.38], [-2.65, 0.7, 57.13], [-1.43, 2.31, 56.21], [-8.17, -5.45, 56.71], [-2.45, 7.83, 55.37], [-9.42, -0.47, 56.1], [-2.61, -0.78, 55.58], [-2.86, 10.05, 55.5], [-1.91, 4.01, 54.85], [-7.32, -5.08, 54.81], [-7.42, -2.99, 54.41], [-9.48, -1.92, 54.36], [-3.02, 0.15, 53.66], [-5.08, 1.16, 53.66], [-8.32, -6.27, 53.29], [-1.72, 2.22, 53.17], [-6.4, -2.31, 52.27], [-9.74, -1.26, 52.19], [-2.82, -1.34, 51.89], [-2.85, 9.81, 51.89], [-4.14, 3.92, 51.2], [-1.98, 3.31, 50.98], [-9.62, -2.78, 50.67], [-7.64, -3.56, 50.62], [-3.3, -0.09, 50.04], [-1.98, 10.21, 49.99], [-8.7, -7.05, 49.68], [-1.83, 1.57, 49.46], [-10.04, -1.92, 48.76], [-3.14, 6.81, 48.77], [-6.36, -0.6, 48.46], [-8.69, 0.12, 48.35], [-7.82, -6.39, 47.47], [-2.19, 2.41, 47.36], [-0.87, 4.28, 47.05], [-7.62, -3.96, 47.05], [-5.55, -0.15, 46.36], [-3.39, -0.76, 46.14], [-2.07, 0.91, 45.83], [-0.1, 0.13, 45.78], [-1.35, 5.54, 45.2], [-6.75, -3.55, 45.14], [-6.75, -1.43, 44.84], [-8.83, -0.56, 44.61], [-2.5, 1.77, 43.92], [-4.54, 2.74, 43.93], [-7.79, -4.67, 43.64], [-1.16, 3.81, 43.52], [-5.89, -0.75, 42.63], [-9.19, 0.3, 42.51], [-2.27, 0.25, 42.14], [-2.3, 11.38, 42.22], [-3.77, 5.38, 41.44], [-1.51, 4.92, 41.35], [-9.09, -1.22, 40.98], [-7.13, -2.05, 40.95], [-2.75, 1.49, 40.26], [-10.36, 4.11, 40.32], [-8.06, -5.48, 39.81], [-1.1, 2.98, 40.37], [-9.54, -0.43, 39.06], [-2.34, 8.65, 39.54], [-2.35, 10.74, 38.76], [-2.47, -0.58, 39.09]], "largest_force_eV_per_A": 0.029}, "run_times": ["structure search with the learned potential PET-MAD and D3 (233 atoms): 472 s on 16 vCPUs (AMD EPYC).", "r²SCAN+rVV10 potentials and edges of a bulk crystal in our DFT code, 2 runs (5 to 16 atoms): 5 to 19 s each on 16 vCPUs (AMD EPYC, Intel Xeon).", "HSE06 band edges of a bulk crystal in our DFT code, 2 runs (5 to 16 atoms): 9 to 22 s each on 16 vCPUs (AMD EPYC, Intel Xeon).", "r²SCAN+rVV10 relaxation of a slab in our DFT code, 3 runs (105 to 233 atoms): 141 to 1,241 s each on 16 vCPUs (AMD EPYC).", "r²SCAN+rVV10 single point of a slab in our DFT code, 3 runs (105 to 233 atoms): 83 to 628 s each on 16 vCPUs (AMD EPYC)."]}